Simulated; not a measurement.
{"material": "perovskite SrGeO₃, stress-free", "wanted": "its energy against competing phases", "series": ["perovskite SrMO₃, stress-free: M changes", "perovskite AGeO₃, stress-free: A changes"], "method": "Plane-wave PAW DFT in VASP 6.6.1 (a patched build, r10), at 0 K and without spin, in a neutral periodic cell, Sr₄Ge₄O₁₂. It has a cutoff of 600 eV, mostly the GW potentials, a correction for Pulay stress, and 16 k-points, moved a quarter of a step off Γ. The learned potential PET-MAD searched for distortions from 34 shaken starts, and PBEsol relaxed its lowest minimum. Each functional relaxed the atoms and the lattice itself, and went on downhill wherever a vibration at Γ was unstable, alone or with a strain, whose stiffness was taken from the learned potential. So only distortions with this cell's period were tried. Each other phase has its own search and relaxations, in a cell and on a k-mesh of its own. The ilmenite-type, 4H hexagonal and defect-pyrochlore cells had no test of their vibrations in DFT. HSE06's energies are for the r²SCAN+rVV10 structures, as PBEsol's on a fine k-mesh plus the hybrid's change from it on a coarse one.", "definitions": "A formula unit is that of the undoped host, SrGeO₃, with its share of any added or missing atoms. Energies have no zero-point or thermal part, and no surfaces. A cell's framework is the bonds of the cations on Ge's sites, up to 1.3 times each one's mean length. The cell counts as its phase while it keeps most of the ideal framework's bonds, gains few others, and keeps roughly its shape, so it may be tilted, distorted, or rebuilt around a dopant. Coordinations are Hoppe's effective ones.", "known_errors": ["These energies have no check against measurements for such oxides.", "In four cases, finer k-meshes moved these energies by up to 1.5 meV per formula unit (6% of that difference), and HSE06's by up to 4 meV (1% of that one).", "The learned potential slightly favours polar forms. Of the first 135 cells that were searched again from another seed, two ended lower, by 1 and 4 meV per formula unit. "], "the ilmenite-type phase's energy over the perovskite one's, in meV per formula unit": {"r²SCAN+rVV10": 505.9, "PBEsol": 307.5, "LDA": 448.2, "HSE06": 310.1, "methods_agree_on_the_sign": "yes"}, "the 4H hexagonal phase's energy over the perovskite one's, in meV per formula unit": {"r²SCAN+rVV10": 105.2, "PBEsol": 61.0, "LDA": 150.4, "HSE06": 35.8, "methods_agree_on_the_sign": "yes"}, "the defect-pyrochlore phase's energy over the perovskite one's, in meV per formula unit": {"r²SCAN+rVV10": 1568.9, "PBEsol": 1348.4, "LDA": 1456.6, "HSE06": 1406.3, "methods_agree_on_the_sign": "yes"}, "each_phase_in_r²SCAN+rVV10": {"perovskite": {"space_group": "Pm-3m", "a_b_c_A": [3.797, 3.797, 3.798], "volume_per_formula_unit_A3": 54.76, "mean_bond_A_and_coordination": {"Sr": [2.685, 12.0], "Ge": [1.899, 6.0]}, "framework's_bonds": {"ideal": 24, "lost": 0, "new": 0}, "largest_shift_from_an_ideal_site_A": 0.0, "HSE06_gap_eV": 2.1}, "ilmenite-type": {"space_group": "R-3", "a_b_c_A": [5.235, 5.235, 16.026], "volume_per_formula_unit_A3": 63.39, "mean_bond_A_and_coordination": {"Sr": [2.467, 5.5], "Ge": [1.928, 6.0]}, "framework's_bonds": {"ideal": 12, "lost": 0, "new": 0}, "largest_shift_from_an_ideal_site_A": 0.2, "HSE06_gap_eV": 5.38}, "4H hexagonal": {"space_group": "P2_1", "a_b_c_A": [5.437, 5.437, 9.112], "volume_per_formula_unit_A3": 58.32, "mean_bond_A_and_coordination": {"Sr": [2.734, 11.3], "Ge": [1.897, 6.0]}, "framework's_bonds": {"ideal": 24, "lost": 0, "new": 0}, "largest_shift_from_an_ideal_site_A": 0.23, "HSE06_gap_eV": 4.11}, "defect-pyrochlore": {"space_group": "Fd-3m", "a_b_c_A": [10.007, 10.007, 10.007], "volume_per_formula_unit_A3": 62.62, "mean_bond_A_and_coordination": {"Sr": [2.495, 6.0], "Ge": [1.918, 6.0]}, "framework's_bonds": {"ideal": 24, "lost": 0, "new": 0}, "largest_shift_from_an_ideal_site_A": 0.09, "HSE06_gap_eV": 1.12}}, "run_times": ["a search with the learned potential PET-MAD, 4 runs (10 to 20 atoms): 43 to 69 s each on 16 vCPUs (AMD EPYC, Intel Xeon).", "PBEsol permittivity and Born charges by perturbation theory in Quantum ESPRESSO (20 atoms): 1,320 s on 16 vCPUs (AMD EPYC).", "PBEsol forces on displaced atoms in Quantum ESPRESSO, 3 runs (20 atoms): 226 to 323 s each on 16 vCPUs (AMD EPYC, Intel Xeon)."]}